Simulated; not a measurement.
{"material": "amorphous Si₁₆Ge₁₃Se₇₁", "family": "chalcogenide glasses", "design": {"Ge": 13, "As": 0, "Sb": 0, "Si": 16, "Ga": 0, "chalcogens": {"Se": 100}}, "nominal_atomic_percent": {"Si": 16, "Ge": 13, "Se": 71.0}, "method": "One small cell of this glass, which a learned potential quenched from the melt. r²SCAN-D3 in the DFT code relaxed the atoms without spin, in a cell whose volume the potential had set, and HSE06 was run on the result. A gap lies between a cell's highest filled and lowest empty levels at Γ. The gap without tail states leaves about four orbitals per hundred atoms out of each band. The formation energy is from the elements' crystals, with no correction. The quench is many orders of magnitude faster than any real melt's, and the glass has no hydrogen or pores, so a deposited film may be denser or lighter. This composition may crystallise or unmix when it is really melted. In tests r²SCAN-D3 lowered the potential's resting cells by 20 to 75 meV/atom, so the potential's structures are approximate.", "check_against_measurements": "None of these values has been checked against measurements.", "atoms_in_the_cell": {"Ge": 11, "Se": 58, "Si": 13}, "shows_crystalline_order": false, "formation_energy_ev_per_atom": -0.259, "r2scan_gap_ev": 1.272, "r2scan_gap_without_tail_states_ev": 1.931, "hse06_gap_ev": 1.723, "hse06_gap_without_tail_states_ev": 2.561, "relaxation": {"converged": true, "steps": 15, "energy_change_ev": -1.717, "largest_force_left_ev_per_angstrom": 0.05}, "structure_from_the_learned_potential": {"cubic_cell_side_angstrom": 14.077, "positions_angstrom": {"Ge": [[3.996, 5.465, 3.56], [10.748, 1.808, 11.238], [9.201, 2.924, 7.944], [5.335, 6.095, 11.533], [2.77, 4.385, 6.165], [1.55, 3.311, 8.771], [1.051, 11.985, 12.669], [12.226, 13.363, 4.091], [13.084, 13.565, 12.628], [11.244, 1.97, 5.82], [3.113, 9.032, 12.711]], "Se": [[9.295, 7.514, 10.002], [8.616, 7.429, 2.591], [8.7, 1.758, 9.959], [5.056, 0.413, 13.4], [6.758, 12.377, 6.288], [1.91, 8.919, 7.189], [0.186, 1.437, 9.207], [7.383, 10.926, 9.854], [3.791, 5.397, 13.175], [5.572, 9.16, 7.141], [13.896, 11.806, 3.494], [5.787, 4.7, 2.23], [11.757, 9.181, 1.771], [5.79, 8.38, 12.069], [4.429, 6.048, 5.81], [10.278, 6.076, 3.599], [11.803, 2.999, 3.755], [11.707, 13.801, 10.688], [2.469, 8.208, 10.485], [6.019, 2.138, 9.148], [11.135, 7.288, 13.062], [10.39, 11.865, 4.095], [0.371, 11.18, 9.644], [7.271, 4.782, 11.529], [12.713, 0.162, 6.221], [13.133, 7.542, 9.899], [10.148, 2.027, 13.521], [8.947, 1.415, 6.108], [11.55, 12.687, 0.239], [13.313, 6.459, 13.369], [12.325, 8.762, 5.208], [0.805, 5.018, 7.321], [3.387, 11.463, 11.676], [1.665, 4.112, 10.984], [14.069, 1.606, 13.174], [12.914, 5.044, 1.111], [9.422, 9.897, 7.207], [2.084, 12.517, 0.747], [0.173, 9.714, 12.961], [3.383, 7.311, 2.202], [2.386, 3.765, 3.915], [13.864, 6.259, 2.898], [4.661, 5.765, 9.298], [11.969, 1.014, 2.456], [5.715, 11.302, 0.566], [3.296, 11.522, 5.115], [7.894, 4.899, 7.733], [2.378, 9.36, 4.937], [3.515, 2.645, 7.636], [6.199, 9.852, 3.52], [11.451, 3.556, 7.555], [12.021, 3.798, 11.012], [7.185, 7.868, 4.38], [8.19, 13.944, 1.616], [10.99, 10.478, 10.763], [0.045, 10.325, 7.465], [6.616, 7.715, 0.172], [8.324, 12.943, 12.34]], "Si": [[12.019, 7.535, 3.325], [9.277, 9.715, 9.475], [0.439, 9.171, 10.736], [4.928, 6.309, 0.862], [9.646, 13.924, 13.926], [5.401, 10.72, 5.488], [6.823, 13.194, 14.036], [11.241, 8.211, 10.963], [6.449, 4.339, 9.426], [4.025, 12.466, 13.655], [14.0, 2.653, 11.13], [12.092, 10.414, 3.66], [7.283, 10.598, 7.61]]}}, "structure_relaxed_by_dft": {"cubic_cell_side_angstrom": 14.077, "positions_angstrom": {"Ge": [[3.908, 5.468, 3.392], [10.738, 1.921, 11.247], [9.159, 3.022, 7.952], [5.212, 5.753, 11.386], [2.502, 4.289, 5.874], [1.448, 3.141, 8.545], [0.956, 12.058, 12.935], [12.158, 13.506, 4.154], [13.123, 13.687, 12.824], [11.269, 2.191, 5.922], [3.31, 8.446, 12.665]], "Se": [[9.366, 7.366, 10.336], [8.513, 7.792, 2.272], [8.684, 1.742, 9.928], [5.095, 0.631, 13.441], [7.08, 12.38, 6.567], [1.778, 8.716, 6.747], [0.115, 1.31, 9.215], [7.359, 10.735, 10.118], [3.529, 5.718, 13.154], [5.987, 9.078, 7.13], [13.814, 11.877, 3.663], [5.741, 4.684, 2.07], [11.798, 9.365, 1.639], [5.762, 8.072, 11.803], [4.227, 5.94, 5.662], [10.068, 6.158, 2.924], [12.19, 3.126, 3.97], [11.828, 13.841, 10.874], [2.581, 8.32, 10.363], [6.036, 1.765, 8.777], [11.204, 6.756, 13.33], [10.298, 12.013, 4.041], [0.213, 10.978, 9.387], [6.923, 4.206, 11.542], [12.575, 0.238, 6.311], [13.198, 7.403, 10.344], [10.166, 2.161, 13.574], [8.949, 1.706, 5.976], [11.612, 12.927, 0.477], [13.57, 6.27, 13.526], [11.893, 8.771, 5.067], [0.607, 4.904, 7.144], [2.811, 12.404, 11.486], [1.75, 4.001, 10.754], [0.313, 1.599, 13.161], [13.594, 4.987, 1.335], [9.784, 10.029, 7.743], [2.166, 12.508, 0.873], [0.228, 9.761, 12.977], [3.523, 7.464, 2.137], [2.213, 3.828, 3.56], [13.78, 6.448, 3.229], [4.495, 5.384, 9.207], [11.854, 1.222, 2.582], [5.609, 11.327, 14.0], [3.646, 11.732, 5.531], [7.778, 4.928, 7.913], [2.497, 9.795, 4.827], [3.219, 2.441, 7.148], [6.209, 10.017, 3.563], [11.42, 3.715, 7.692], [12.171, 3.836, 11.141], [7.356, 8.09, 4.354], [8.126, 13.824, 1.569], [10.909, 10.257, 11.506], [13.842, 9.727, 7.437], [6.775, 7.515, 13.955], [8.482, 13.138, 12.267]], "Si": [[11.846, 7.619, 3.108], [9.358, 9.63, 9.956], [0.506, 9.18, 10.779], [4.98, 6.372, 0.783], [9.675, 14.072, 13.979], [5.707, 10.795, 5.65], [6.829, 13.265, 13.841], [11.26, 7.99, 11.429], [6.288, 3.873, 9.291], [3.894, 12.764, 13.473], [14.062, 2.598, 11.118], [11.966, 10.536, 3.6], [7.579, 10.582, 7.859]]}}, "run_times": ["a learned potential's quench at 0.5 K/ps in LAMMPS, 4 melts to a run, 4 runs (400 atoms): 4,113 to 4,238 s each on 4 vCPUs (Intel Xeon).", "a learned potential's quench of 6 small cells in LAMMPS (80 atoms): 258 s on 4 vCPUs (AMD EPYC).", "r²SCAN-D3 relaxation, 6 runs (80 to 82 atoms): 198 to 570 s each on 16 vCPUs (AMD EPYC, Intel Xeon).", "r²SCAN-D3 single point, 6 runs (80 to 82 atoms): 10 to 23 s each on 16 vCPUs (AMD EPYC, Intel Xeon).", "HSE06 single point, 6 runs (80 to 82 atoms): 29 to 65 s each on 16 vCPUs (AMD EPYC, Intel Xeon)."]}